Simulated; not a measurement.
{"property": "how strain changes a point defect's energies", "host": "zinc-blende GaAs", "formula": "GaAs", "defect": "Y on a site of Ga", "symbol": "Y_Ga", "method": "Plane-wave PAW DFT, in a supercell of 256 sites with one k-point away from Γ, Gaussian smearing of 0.01 eV and no symmetry, at 0 K and without vibrations, dispersion or spin–orbit coupling. Each charge starts from its own lowest site, structure and spin, which a search of many sites, rebonded shapes and random moves had found in r²SCAN and HSE06, without strain. HSE06 relaxed the atoms to 0.005 eV/Å without strain, and to 0.01 at each strain of the series. DD-r²SCAN and r²SCAN each moved the atoms again, without strain. Each method has its own lattice and elastic constants, and its cutoff's middle is 390 eV in HSE06, 450 eV in DD-r²SCAN and 450 eV in r²SCAN. DD-r²SCAN is a dielectric-dependent global hybrid on r²SCAN, whose 8.6% of exact exchange is the inverse of r²SCAN's optical permittivity. G₀W₀ gives only the slope of the host's gap, on r²SCAN's orbitals and lattice and among 6×6×6 k-points, and warned that its gap or screening isn't converged. Each relaxed cell was searched for lower electronic states. A strained one starts from the unstrained structure and magnetic order, so another form may come lower under strain. Dipoles come from the stress less the perfect supercell's, averaged over the defect's own symmetry.", "known_error": "Against measurements, and as a share of their mean size, HSE06 missed the volumes of 12 dopants in Si, Ge, GaAs and diamond by 20% on average, the pressure shifts of 16 levels in Si, Ge, GaAs and InP by 19%, and the traceless dipoles of 6 defects in Si and diamond by 26%, with every clear sign right. Most of those levels' shifts are largely the band's own. No other host was checked, and so no oxide or nitride.", "definitions": "Strain and stress are positive in tension. The conventional cell's a lies along x and its b in the plane of x and y, and tensors are listed as xx, yy, zz, yz, xz and xy. The elastic dipole is minus the formation energy's slope in the strain, with the atoms' chemical potentials fixed. The relaxation volume is that energy's slope in the pressure, where 1 Å³ is 6.24 meV/GPa. It's the crystal's change of volume at a fixed number of sites. An atom's listed neighbours are only its nearest, and may leave out bonds that are over about a tenth longer. Under biaxial strain the crystal is a film on the named plane with a free face, and under uniaxial stress a bar along the named direction with free sides, both by linear elasticity.", "notes": [], "host_crystal": {"space_group": "F-43m", "a_b_c_Å": {"HSE06": [5.684, 5.684, 5.684], "DD-r²SCAN": [5.658, 5.658, 5.658], "r²SCAN": [5.668, 5.668, 5.668]}, "volume_per_atom_Å3": {"HSE06": 22.95, "DD-r²SCAN": 22.64, "r²SCAN": 22.76}, "bulk_modulus_GPa": {"HSE06": 72, "DD-r²SCAN": 75, "r²SCAN": 72}, "elastic_constants_in_HSE06_GPa": {"C11": 117, "C12": 50, "C44": 60}, "band_gap_eV": {"HSE06": 1.28, "DD-r²SCAN": 1.4, "r²SCAN": 0.96}, "gap_under_pressure_meV_per_GPa": {"HSE06": 117.0, "DD-r²SCAN": 113.9, "r²SCAN": 110.7, "G₀W₀": 123.9}}, "states": [{"charge": 0, "net_spin_μB": 0, "structure_in_HSE06": {"point_group_within_0.04_Å": "-43m", "in_words": "One Y has 4 As at 2.72 Å, and lies on a site of Ga, which in the perfect crystal has 4 neighbours at a mean 2.46 Å.", "nearest_atoms_Å": ["Y 0.00 0.00 0.00", "As -1.57 -1.57 -1.57", "As 1.57 1.57 -1.57", "As 1.57 -1.57 1.57", "As -1.57 1.57 1.57"]}, "Bader_charges_and_volumes_in_HSE06": "Y +1.82 e and 17.8 Å³; the perfect host's As -0.82 e and 29.4 Å³; the perfect host's Ga +0.82 e and 16.5 Å³", "elastic_dipole_eV": {"HSE06": [9.4, 9.4, 9.4, 0.0, 0.0, 0.0], "DD-r²SCAN": [9.9, 9.9, 9.9, 0.0, 0.0, 0.0], "r²SCAN": [9.5, 9.5, 9.5, 0.0, 0.0, 0.0]}, "relaxation_volume_Å3": {"HSE06": 20.9, "DD-r²SCAN": 21.1, "r²SCAN": 21.1}, "slopes_of_the_formation_energy": {"meV_per_%_of_biaxial_strain": {"(0 0 1)": {"HSE06": -108, "DD-r²SCAN": -113, "r²SCAN": -109}}, "meV_per_%_of_strain_under_uniaxial_stress": {"[1 1 0]": {"HSE06": -53, "DD-r²SCAN": -56, "r²SCAN": -54}}}}], "agreement_of_the_methods": "Each of the defect's volumes and slopes has 3 methods. Of the 3 that aren't close to zero, they agree on every sign, and their range is a median 4% of the largest size.", "series_in_HSE06": {"hydrostatic_pressure": {"volume_change_%": [-1.5, 0.0, 1.5], "pressure_GPa": [1.12, 0.0, -1.04], "band_gap_eV": [1.413, 1.285, 1.158], "charge_0": {"change_in_formation_energy_meV": [143, 0, -138], "mean_distance_from_Y_to_its_4_nearest_As_Å": [2.711, 2.721, 2.732]}}, "biaxial_strain_on_(0 0 1)": {"strain_%": [-2.0, -1.0, 0.0, 1.0, 2.0], "stress_GPa": [-2.67, -1.29, 0.0, 1.2, 2.32], "volume_change_per_unit_strain": 1.15, "band_gap_eV": [1.392, 1.342, 1.285, 1.114, 0.947], "charge_0": {"change_in_formation_energy_meV": [201, 104, 0, -111, -227], "mean_distance_from_Y_to_its_4_nearest_As_Å": [2.705, 2.713, 2.721, 2.729, 2.738]}}, "uniaxial_stress_along_[1 1 0]": {"strain_%": [-1.0, 0.0, 1.0], "stress_GPa": [-1.25, 0.0, 1.19], "volume_change_per_unit_strain": 0.56, "band_gap_eV": [1.27, 1.285, 1.2], "charge_0": {"change_in_formation_energy_meV": [49, 0, -56], "mean_distance_from_Y_to_its_4_nearest_As_Å": [2.717, 2.721, 2.725]}}}, "run_times": ["HSE06 relaxation and search for lower states of the perfect supercell, in the DFT code (256 atoms): 90 s on one H200.", "HSE06 relaxation and search for lower states, in the DFT code (256 atoms): 90 s on one H100.", "HSE06 relaxations and searches for lower states under strain of the perfect supercell, in the DFT code, 3 runs (256 atoms): 169 to 311 s each on one H200.", "HSE06 relaxations and searches for lower states under strain, in the DFT code (256 atoms): 662 s on one H100.", "DD-r²SCAN relaxation and search for lower states of the perfect supercell, in the DFT code (256 atoms): 122 s on one H200.", "DD-r²SCAN relaxation and search for lower states, in the DFT code (256 atoms): 113 s on one H100.", "r²SCAN relaxation and search for lower states of the perfect supercell, in the DFT code (256 atoms): 281 s on 32 vCPUs (AMD EPYC).", "r²SCAN relaxation and search for lower states, in the DFT code (256 atoms): 646 s on 32 vCPUs (AMD EPYC 9755)."]}